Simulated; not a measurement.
{"series": "Adsorption of the carboxylic acids, RCOOH, on Si(100)-(2×1), with one H on each dimer atom", "what_changes": "the group R", "about": "These values are gathered from the members' own records, and the series may have further members that aren't given here. A pair of members is compared in the methods that have both. The methods disagree on it if two put it in opposite orders, each by more than any stated margin, and it's otherwise too close to tell if one is within that margin. Signs are counted likewise. A percentage is null where the mean size is within the margin. Agreement between methods doesn't show that they're right.", "quantities": [{"quantity": "adsorption energy, in eV", "methods_and_checks": ["Plane-wave PAW DFT, with one adsorbate in a periodic slab's cell. A learned potential proposed the poses, r²SCAN+rVV10 relaxed the best, and the other functionals took its lowest structure, which they relaxed again on metals and left as it was elsewhere, so another form may be lower in them. Each value is for the lowest structure found in which the adsorbate stays whole, counted from the clean slab and the free adsorbate, and is negative for binding. A member that reacted in every start, or in effect in its lowest structure, is missing. Reactions weren't searched for and no barrier was calculated, so a member with no remark on a lower product may be only metastable too. Members can also differ in their cell, as each one's coverage shows, and unlike surfaces in their slab's thickness and in how fully they're ended."], "members": [{"member": "HCOOH", "note": "0.8 per nm²; no bond to the surface; the search also met a lower product of a reaction, at -1.14 eV in r²SCAN+rVV10; its class is unchecked against measurements", "r²SCAN+rVV10": -0.31, "rev-vdW-DF2": -0.28, "RPBE-D3": -0.22, "HSE06-D3": -0.31, "ωB97M-V": -0.36}, {"member": "AcOH", "note": "0.8 per nm²; no bond to the surface; the search also met a lower product of a reaction, at -0.67 eV in r²SCAN+rVV10; its class is unchecked against measurements", "r²SCAN+rVV10": -0.36, "rev-vdW-DF2": -0.32, "RPBE-D3": -0.26, "HSE06-D3": -0.36, "ωB97M-V": -0.44}, {"member": "EtCOOH", "note": "0.8 per nm²; no bond to the surface; the search also met a lower product of a reaction, at -0.67 eV in r²SCAN+rVV10; its class is unchecked against measurements", "r²SCAN+rVV10": -0.36, "rev-vdW-DF2": -0.34, "RPBE-D3": -0.28, "HSE06-D3": -0.39, "ωB97M-V": -0.44}, {"member": "CF3COOH", "note": "0.8 per nm²; no bond to the surface; the search also met a lower product of a reaction, at -1.09 eV in r²SCAN+rVV10; its class is unchecked against measurements", "r²SCAN+rVV10": -0.34, "rev-vdW-DF2": -0.31, "RPBE-D3": -0.23, "HSE06-D3": -0.33, "ωB97M-V": -0.37}], "agreement": {"margin": 0.05, "all methods": {"on_each_member's_sign": {"agree": 4, "disagree": 0}, "on_each_pair's_order": {"agree": 0, "disagree": 0, "too_close_to_tell": 6}}, "rev-vdW-DF2 against r²SCAN+rVV10": {"on_each_member's_sign": {"agree": 4, "disagree": 0}, "on_each_pair's_order": {"agree": 0, "disagree": 0, "too_close_to_tell": 6}, "mean_difference": 0.03, "mean_absolute_difference_as_percent_of_the_mean_size": 8.8, "mean_absolute_difference_in_changes_between_members_as_percent_of_their_mean_size": null}, "RPBE-D3 against r²SCAN+rVV10": {"on_each_member's_sign": {"agree": 4, "disagree": 0}, "on_each_pair's_order": {"agree": 0, "disagree": 0, "too_close_to_tell": 6}, "mean_difference": 0.095, "mean_absolute_difference_as_percent_of_the_mean_size": 27.7, "mean_absolute_difference_in_changes_between_members_as_percent_of_their_mean_size": null}, "HSE06-D3 against r²SCAN+rVV10": {"on_each_member's_sign": {"agree": 4, "disagree": 0}, "on_each_pair's_order": {"agree": 0, "disagree": 0, "too_close_to_tell": 6}, "mean_difference": -0.005, "mean_absolute_difference_as_percent_of_the_mean_size": 2.9, "mean_absolute_difference_in_changes_between_members_as_percent_of_their_mean_size": null}, "ωB97M-V against r²SCAN+rVV10": {"on_each_member's_sign": {"agree": 4, "disagree": 0}, "on_each_pair's_order": {"agree": 0, "disagree": 0, "too_close_to_tell": 6}, "mean_difference": -0.06, "mean_absolute_difference_as_percent_of_the_mean_size": 17.5, "mean_absolute_difference_in_changes_between_members_as_percent_of_their_mean_size": null}}}]}